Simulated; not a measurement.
{"formula": "Y2Ni3P4", "space_group": "P-4m2", "property": "orbital make-up of the electronic states", "method": {"name": "r²SCAN, with Löwdin's projections of the states", "program": "our DFT code", "known_error": "In our tests on 61 crystals, our DFT code and VASP agreed within 0.05 eV on a centre and 1 point on a share nine times in ten, but another choice of orbitals often changes a share by 10 to 60% of itself, and typically moves a centre by 0.1 eV, or by 0.3 for an early metal's d and 0.7 for a metal's p."}, "notes": ["Our DFT code projects the states on free atoms' orbitals, made orthogonal by Löwdin's method, and our own script averages over energy, so counts and shares are approximate.", "A shell's centre is the mean energy of the middle 80% of its filled states, over all its element's atoms, and its marks are the means around their 10% and 90% points. Its count includes its share of the bonds, so a formally empty shell has one too.", "Energies are from the Fermi level, and states are counted down to −12 eV, or −17 for Y 4d and P 3p. A shell may have gaps between its marks, so its centre is a mean and needn't be a level. Weight in a distant band can pull a mark far out, and the centre too.", "Densities of states are of both spins, and are converged to about 5%, except beside narrow peaks and in dips. Those at the Fermi level are averaged over about 0.1 eV, so beside a steep edge they take in its tail.", "The rest of the states lies in shells that aren't named, such as most elements' outer s, or in no orbital, as between the atoms. Most metals' empty p shells aren't projected on, so their neighbours' counts and shares take in part of that weight.", "The d shell of Y is wide enough to take in part of the neighbours' states, so its weight in the filled states and at the Fermi level can be too high."], "values": {"filled_shells": {"Y 4d": {"electrons_per_atom": 2.3, "centre_eV": null, "lower_mark_eV": null, "upper_mark_eV": -0.7}, "Ni 3d": {"electrons_per_atom": 8.9, "centre_eV": -2.55, "lower_mark_eV": -4.6, "upper_mark_eV": -1.0}, "P 3p": {"electrons_per_atom": 3.7, "centre_eV": -4.74, "lower_mark_eV": -7.6, "upper_mark_eV": -1.6}}, "states_at_the_fermi_level_per_eV_per_atom": 0.31, "mean_states_per_eV_per_atom_in_ranges_from_the_fermi_level": {"−1.5 to 0 eV": 0.56, "−0.3 to 0 eV": 0.36, "0 to 0.3 eV": 0.28, "0 to 1.5 eV": 0.32}, "shares_at_the_fermi_level_percent": {"Ni 3d": 43, "P 3p": 29, "Y 4d": 20, "the rest": 8}, "states_at_the_fermi_level_per_eV_per_atom_of_its_element": {"Y 4d": 0.28, "Ni 3d": 0.4, "P 3p": 0.2}}, "structure": {"cell": {"a": 3.85, "c": 9.174}, "sites": [["Y", "2g", 0, 0.5, 0.2618], ["Ni", "1a", 0, 0, 0], ["Ni", "1b", 0.5, 0.5, 0], ["Ni", "1c", 0.5, 0.5, 0.5], ["P", "2g", 0, 0.5, 0.623], ["P", "2g", 0, 0.5, 0.8727]], "relaxed_in": "r²SCAN", "starting_structure": "a guess, made by putting other elements into another crystal's structure, and relaxing or resizing it with learned potentials"}, "ground_state": {"method": "r²SCAN", "program": "our DFT code", "energy_above_hull_meV_per_atom": 2, "magnetic_order": "none"}, "notes_on_the_results": {"notes": ["Part of Y 4d lies far down, among the s bands, which pull its lower mark down to −10.6 eV, and can pull its centre too, which comes out at −3.68 eV, so neither is given as a value.", "Within 1.5 eV of the Fermi level the density of states, per eV and atom and averaged over about 0.1 eV, is highest (0.84) at −0.95 eV. Within 1.5 eV of the Fermi level it is lowest (0.17) at +0.55 eV."]}, "run_times": {"this_property": ["Our DFT code, r²SCAN single point with density of states (9 atoms, 324 k-points, 2,023-point k-mesh for the density of states): 22 s on 16 vCPUs (AMD EPYC)."]}}